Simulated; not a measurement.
{"formula": "LaMnGa4", "space_group": "Cmcm", "property": "altermagnetism and spin splitting", "method": {"name": "r²SCAN", "program": "dft", "known_error": "Its classing of a given order agreed with a second analysis for all 137 antiferromagnets in our tests, so it is as sure as the calculated order and structure."}, "notes": ["The remaining notes are on the crystal's structure and ground state.", "r²SCAN can give a metal moments that are too large, or that the real one lacks, and can choose the wrong order."], "structure": {"cell": {"a": 4.314, "b": 16.41, "c": 6.575}, "sites": [["La", "4c", 0, 0.3887, 0.25], ["Mn", "4c", 0, 0.7274, 0.25], ["Ga", "4a", 0, 0, 0], ["Ga", "4c", 0, 0.576, 0.25], ["Ga", "8f", 0, 0.1783, 0.0556]], "relaxed_in": "r²SCAN", "starting_structure": "a guess, made by putting other elements into a known structure and scaling its cell"}, "values": {"is_altermagnet": false, "largest_spin_moment_within_a_sphere_μB": 3.43}, "ground_state": {"method": "r²SCAN", "program": "dft", "energy_above_hull_meV_per_atom": 97, "magnetic_order": "antiferromagnetic"}, "notes_on_the_results": {"notes": ["In the calculated order, spins are parallel out to 7.86 Å, and opposed in all of the Mn–Mn pairs at 8.16 Å and in all at 8.48 Å. The real crystal's pattern can be another.", "It isn't an altermagnet, since a translation takes one spin's atoms to the other's, which makes the two spins' bands the same at every k-point. None of the orders that were searched is one."]}}